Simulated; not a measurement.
{"material": "R-3 CrGeTe₃(0001) on P4₂/mmc PtS(100)", "family": "junctions of semiconductors and insulators", "design": {"substrate": "PtS", "film": "CrGeTe3", "fit": 1}, "method": "One abrupt interface between two stoichiometric slabs in vacuum, at 0 K, with the film strained to the substrate. Indices are on the axes of each space group's standard setting. Each crystal was relaxed beforehand in r²SCAN+rVV10 in VASP. The learned potential PET-MAD ranked its faces and endings, and with D3 chose the arrangement, and but for magnetic metals and some other magnets set the film's thinning and inner displacements and each slab's far face, which DFT holds as they are. r²SCAN+rVV10 in our DFT code (PAW, 480 eV, dipole correction) relaxed up to 6 Å on each side of the interface, and the same atoms of each slab alone, for up to three pairs of endings. The values are those of the pair with the highest work of separation less the cost of its two cuts, which is the potential's less what the bare slabs gain in DFT. Band edges are those of the unstrained bulk crystals in HSE06, plus any spin–orbit shift, lined up by the atoms' potentials in each slab's middle, and followed to the interface along any field there. The spin–orbit shifts of CrGeTe₃ are HSE06's own, on that build. They're how far the whole zone's edges move, against the mean potential, when the coupling is turned on. The spin–orbit shifts of PtS are from r²SCAN in VASP.", "check_against_measurements": {"summary": "The valence offsets were compared with published measurements on 103 pairs, whatever face was measured, and the conduction offsets on 40, many of them derived from measured gaps. They were 0.91 and 0.93 eV off (root mean square). Half of the valence offsets were within 0.38 eV, but 19 missed by over 1 eV, and the worst by 3.9 eV. Sorted afterwards, those with a face that is said to be made neutral by a partly filled plane, or with a warning of a field, did no better than predicting no change, and those with a gap of over 6 eV were about 1.2 eV off. The work and the dipole are unchecked. About a fifth of the library was added after this comparison: most of its magnets, ordered alloys and semimetals, every crystal of over 24 atoms, and those with Pr, Nd or a noble gas.", "properties": {"valence offset": {"bar": "missed, with a mean error in a change of 0.92 eV, against a bar of 0.35 and 1.76 for predicting no change", "least_change_taken_as_resolved": "0.95 eV"}, "conduction offset": {"bar": "missed, with a mean error in a change of 0.70 eV, against a bar of 0.35 and 1.42 for predicting no change", "least_change_taken_as_resolved": "0.95 eV"}}}, "known_limit": "Our DFT code often warns that a k-mesh, which is shifted off Γ, lacks the crystal's symmetry. For 107 bulk crystals with that warning, the HSE06 gaps were within 0.1 eV of VASP's. Its effect on the slabs is untested.", "warnings": ["HSE06 can miss a magnet's gap by over 1 eV. It makes those of iron(III)'s and chromium(III)'s oxides too wide, and those of manganese(II)'s compounds too narrow.", "Nothing tests how far the two crystals would react in time, or whether this interface could be grown. Other faces, endings or oxygen contents can give very different values."], "caution": "Some of these results are doubtful; see the notes after them.", "substrate": {"formula": "PtS", "space_group": "P4_2/mmc", "lattice_lengths_A": [3.476, 3.476, 6.121], "face": "(100)", "cells_in_the_ending": 2, "outer_planes_before_relaxing": "Pt, Pt₂S₄ at 1.7 Å", "on_the_relaxed_bare_face": "each element's outermost atom lies at a depth of 0.0 Å for Pt and 1.4 Å for S", "hse06_gap_eV": 1.54, "r2scan_rvv10_gap_without_spin_orbit_coupling_eV": 0.8, "spin_orbit_coupling_included": true, "bare_ionisation_energy_eV": 5.45, "bare_electron_affinity_eV": 3.91}, "film": {"formula": "CrGeTe3", "space_group": "R-3", "lattice_lengths_A": [6.875, 6.875, 20.793], "face": "(0001)", "cells_in_the_ending": 1, "outer_planes_before_relaxing": "Te₃, Ge at 0.5 Å, Cr₂ at 1.7 Å, Ge at 2.9 Å", "on_the_relaxed_bare_face": "each element's outermost atom lies at a depth of 0.0 Å for Te, 0.5 Å for Ge and 1.7 Å for Cr", "note": "The lattice lengths are the unstrained crystal's, and the bare levels the strained film's.", "hse06_gap_eV": 0.55, "r2scan_rvv10_gap_without_spin_orbit_coupling_eV": 0.65, "spin_orbit_coupling_included": true, "bare_ionisation_energy_eV": 5.18, "bare_electron_affinity_eV": 4.62}, "fit": "2 cells of CrGeTe₃(0001) on 4 of PtS(100), with [2-1-10] along [010], in 85.1 Å² and 192 atoms; the film is strained by +2.8% and +1.1% in the plane and −2.2% along its normal", "values": {"valence_offset_eV": 0.07, "conduction_offset_eV": -0.91, "work_of_separation_J_per_m2": 0.93, "shortest_distance_across_A": 2.34, "interface_dipole_eV": -0.19, "alignment": "between types I and II, as the two valence edges are nearly level"}, "standard_errors": {}, "definitions": {"valence_offset_eV": "The film's valence edge less the substrate's.", "conduction_offset_eV": "The film's conduction edge less the substrate's.", "work_of_separation_J_per_m2": "The energy to part the interface into two relaxed slabs, with the film still strained.", "shortest_distance_across_A": "The shortest distance between an atom of the substrate and one of the film.", "interface_dipole_eV": "How far joining raises the film's levels against the substrate's, from where a common vacuum level puts them."}, "search": ["the learned potential PET-MAD, with D3's dispersion, relaxed 32 placings of 2 pairs of endings, and has a work of separation of 0.84 J/m² for this one", "PtS(100) is made neutral by a partly filled outer plane, and ends, before relaxing and in 2 cells of its face, in Pt, Pt₂S₄ at 1.7 Å", "CrGeTe₃ ends, before relaxing and in one cell of its face, in Te₃, Ge at 0.5 Å, Cr₂ at 1.7 Å, Ge at 2.9 Å", "the potential has no spin, and was given Al in place of Cr", "in the search, magnetic CrGeTe₃ kept its bulk's structure throughout"], "other_endings": ["in the same DFT with PtS ending in PtS₂, Pt₂ at 1.7 Å, which ranks 0.68 J/m² behind: valence offset +0.91 eV, conduction offset −0.08 eV, dipole −0.18 eV and work of separation 0.23 J/m², with a bare ionisation energy of 6.27 eV for PtS and Te–Pt nearest across (its joined cell's furthest atom, of Pt, moved 0.30 Å)"], "bonding": "shortest distance across 2.34 Å (Ge–Pt, the film's atom first); contacts within 1.17 times their covalent radii and 0.7 Å of both atoms' shortest: Ge–Pt 1.2 per nm² at 2.34 Å, Te–Pt 4.7 per nm² at 2.66–2.87 Å", "magnetism": ["bulk CrGeTe₃ is ferromagnetic, with 3.3 µB on Cr and 3.0 µB for each formula unit, which came lowest from 8 collinear starts in VASP's r²SCAN before it was relaxed, though another nearly ties with it; longer and non-collinear orders weren't tried, and the real crystal's may differ", "in our DFT code's spheres, which differ from VASP's, its magnetic atoms nearest the interface have 3.2 to 3.3 µB on Cr, against 3.2 µB on Cr at the bare face; inside the slab they have 3.2 µB on Cr", "CrGeTe₃'s spin–orbit shifts are for one arbitrary direction of its spins", "with spins started as in the bulk, the joined cell has 48.3 µB, and its parts 48.0"], "moments_of_the_structures_atoms_bohr_magnetons": [0.0, -0.0, 0.0, -0.0, -0.0, 0.0, 0.0, 0.0, 0.0, -0.0, -0.0, -0.0, -0.0, -0.0, -0.0, 0.0, 0.0, -0.0, -0.0, -0.0, -0.0, -0.0, -0.0, -0.0, -0.0, -0.0, -0.0, -0.0, -0.0, -0.0, -0.0, -0.0, -0.0, -0.0, -0.0, -0.0, -0.0, 0.0, -0.0, -0.0, -0.0, -0.01, -0.0, -0.0, -0.0, -0.0, -0.0, -0.02, -0.0, -0.03, -0.02, -0.01, -0.0, -0.0, 0.01, 0.06, 0.0, 0.0, -0.0, -0.0, 0.0, 0.0, -0.0, 0.0, 0.0, 0.0, -0.0, -0.0, 0.0, 0.0, -0.0, 0.0, 0.0, 0.0, -0.0, -0.0, -0.0, -0.0, -0.0, -0.0, -0.0, -0.0, -0.0, -0.0, -0.0, -0.0, -0.0, -0.0, -0.0, -0.0, -0.0, -0.0, -0.0, -0.0, 0.0, -0.0, -0.0, -0.0, -0.0, -0.0, -0.0, 0.0, -0.0, -0.02, 0.0, -0.01, -0.01, -0.01, -0.01, 0.03, -0.01, 0.06, -0.1, -0.1, -0.1, 0.03, 3.22, 3.21, 0.04, -0.11, -0.11, -0.1, -0.11, -0.11, -0.1, 0.04, 3.22, 3.22, 0.04, -0.11, -0.11, -0.1, -0.11, -0.11, -0.1, 0.04, 3.22, 3.22, 0.04, -0.11, -0.11, -0.1, -0.09, -0.11, -0.11, 0.04, 3.21, 3.29, 0.04, -0.11, -0.09, -0.11, -0.1, -0.1, -0.1, 0.03, 3.22, 3.21, 0.04, -0.11, -0.11, -0.1, -0.11, -0.11, -0.1, 0.04, 3.22, 3.22, 0.04, -0.11, -0.11, -0.1, -0.11, -0.11, -0.1, 0.04, 3.22, 3.22, 0.04, -0.11, -0.11, -0.1, -0.09, -0.1, -0.09, 0.03, 3.25, 3.25, 0.02, -0.06, -0.11, -0.08], "structure": {"cell_A": [[6.953, 0.0, 0.0], [0.0, 12.243, 0.0], [0.0, 0.0, 64.0]], "symbols": "Pt Pt S S Pt S S Pt Pt Pt S S Pt S S Pt Pt Pt S S Pt S S Pt Pt Pt S S Pt S S Pt Pt Pt S S Pt S S Pt Pt Pt S S Pt S S Pt Pt Pt S S Pt S S Pt Pt Pt S S Pt S S Pt Pt Pt S S Pt S S Pt Pt Pt S S Pt S S Pt Pt Pt S S Pt S S Pt Pt Pt S S Pt S S Pt Pt Pt S S Pt S S Pt Pt Pt S S Pt S S Pt Te Te Te Ge Cr Cr Ge Te Te Te Te Te Te Ge Cr Cr Ge Te Te Te Te Te Te Ge Cr Cr Ge Te Te Te Te Te Te Ge Cr Cr Ge Te Te Te Te Te Te Ge Cr Cr Ge Te Te Te Te Te Te Ge Cr Cr Ge Te Te Te Te Te Te Ge Cr Cr Ge Te Te Te Te Te Te Ge Cr Cr Ge Te Te Te", "substrate_atoms": 112, "positions_from_the_learned_potential_A": [[6.9, 9.18, 7.3], [1.73, 0.01, 8.87], [6.95, 10.76, 8.87], [6.95, 7.59, 8.87], [1.73, 6.1, 8.87], [6.95, 4.58, 8.71], [6.95, 1.53, 8.71], [6.95, 9.18, 10.54], [6.95, 3.06, 10.44], [1.74, 0.01, 12.24], [0.0, 10.73, 12.25], [0.0, 7.63, 12.25], [1.74, 6.11, 12.24], [0.0, 4.58, 12.2], [0.0, 1.54, 12.2], [0.0, 9.18, 13.95], [0.0, 3.06, 13.95], [1.74, 0.0, 15.69], [0.0, 10.71, 15.69], [0.0, 7.65, 15.69], [1.74, 6.12, 15.69], [0.0, 4.59, 15.69], [0.0, 1.53, 15.69], [0.0, 9.18, 17.43], [0.0, 3.06, 17.43], [1.74, 0.0, 19.17], [0.0, 10.71, 19.17], [0.0, 7.65, 19.17], [1.74, 6.12, 19.17], [0.0, 4.59, 19.17], [0.0, 1.53, 19.17], [0.0, 9.18, 20.9], [0.0, 3.06, 20.9], [1.74, 0.0, 22.64], [0.0, 10.71, 22.64], [0.0, 7.65, 22.64], [1.74, 6.12, 22.64], [0.0, 4.59, 22.64], [0.0, 1.53, 22.64], [0.0, 9.18, 24.38], [0.0, 3.06, 24.38], [1.76, 12.23, 26.12], [0.03, 10.7, 26.13], [6.94, 7.67, 26.14], [1.72, 6.14, 26.11], [6.94, 4.61, 26.08], [0.02, 1.51, 26.09], [6.95, 9.19, 27.9], [6.95, 3.06, 27.8], [1.79, 0.02, 29.43], [0.06, 10.74, 29.61], [6.9, 7.65, 29.6], [1.69, 6.16, 29.38], [6.94, 4.63, 29.47], [0.05, 1.55, 29.55], [0.34, 3.16, 31.29], [3.42, 9.18, 7.3], [5.21, 0.01, 8.87], [3.47, 10.76, 8.87], [3.47, 7.59, 8.87], [5.21, 6.1, 8.87], [3.47, 4.58, 8.71], [3.47, 1.53, 8.71], [3.48, 9.18, 10.54], [3.47, 3.06, 10.44], [5.22, 0.01, 12.24], [3.48, 10.73, 12.25], [3.48, 7.63, 12.25], [5.22, 6.11, 12.24], [3.48, 4.58, 12.2], [3.48, 1.54, 12.2], [3.48, 9.18, 13.95], [3.48, 3.06, 13.95], [5.21, 0.0, 15.69], [3.48, 10.71, 15.69], [3.48, 7.65, 15.69], [5.21, 6.12, 15.69], [3.48, 4.59, 15.69], [3.48, 1.53, 15.69], [3.48, 9.18, 17.43], [3.48, 3.06, 17.43], [5.21, 0.0, 19.17], [3.48, 10.71, 19.17], [3.48, 7.65, 19.17], [5.21, 6.12, 19.17], [3.48, 4.59, 19.17], [3.48, 1.53, 19.17], [3.48, 9.18, 20.9], [3.48, 3.06, 20.9], [5.21, 0.0, 22.64], [3.48, 10.71, 22.64], [3.48, 7.65, 22.64], [5.21, 6.12, 22.64], [3.48, 4.59, 22.64], [3.48, 1.53, 22.64], [3.48, 9.18, 24.38], [3.48, 3.06, 24.38], [5.24, 12.23, 26.09], [3.5, 10.7, 26.13], [3.46, 7.67, 26.14], [5.2, 6.14, 26.11], [3.47, 4.62, 26.07], [3.5, 1.51, 26.08], [3.5, 9.19, 27.9], [3.5, 3.07, 27.77], [5.28, 0.02, 29.48], [3.53, 10.74, 29.59], [3.45, 7.66, 29.62], [5.17, 6.12, 29.47], [3.41, 4.63, 29.46], [3.54, 1.51, 29.45], [3.17, 3.0, 31.15], [6.34, 0.02, 56.7], [2.9, 10.65, 56.7], [6.73, 8.36, 56.7], [4.17, 8.38, 56.17], [0.69, 10.42, 55.03], [4.17, 0.22, 54.99], [4.17, 8.38, 53.84], [5.47, 10.63, 53.32], [1.95, 12.24, 53.32], [1.6, 8.4, 53.32], [6.34, 8.18, 49.91], [2.9, 6.57, 49.91], [3.25, 10.4, 49.91], [0.69, 10.42, 49.39], [0.69, 6.34, 48.25], [4.17, 8.38, 48.2], [0.69, 10.42, 47.06], [5.47, 6.55, 46.54], [1.95, 8.16, 46.54], [5.08, 10.45, 46.54], [2.87, 10.22, 43.13], [6.38, 8.61, 43.13], [6.73, 0.2, 43.13], [0.69, 6.34, 42.61], [4.17, 8.38, 41.47], [0.69, 10.42, 41.42], [0.69, 6.34, 40.28], [1.99, 8.59, 39.76], [5.43, 10.2, 39.76], [5.08, 6.36, 39.76], [6.34, 0.02, 36.35], [2.9, 10.65, 36.35], [6.73, 8.36, 36.35], [4.17, 8.38, 35.83], [0.69, 10.42, 34.69], [4.17, 0.22, 34.64], [4.17, 8.38, 33.5], [5.47, 10.63, 32.98], [1.95, 12.24, 32.98], [1.6, 8.4, 32.98], [2.87, 6.14, 56.7], [6.38, 4.53, 56.7], [3.25, 2.24, 56.7], [0.69, 2.26, 56.17], [4.17, 4.3, 55.03], [0.69, 6.34, 54.99], [0.69, 2.26, 53.84], [1.99, 4.51, 53.32], [5.43, 6.12, 53.32], [5.08, 2.28, 53.32], [2.87, 2.06, 49.91], [6.38, 0.45, 49.91], [6.73, 4.28, 49.91], [4.17, 4.3, 49.39], [4.17, 0.22, 48.25], [0.69, 2.26, 48.2], [4.17, 4.3, 47.06], [1.99, 0.43, 46.54], [5.43, 2.03, 46.54], [1.6, 4.32, 46.54], [6.34, 4.1, 43.13], [2.9, 2.49, 43.13], [3.25, 6.32, 43.13], [4.17, 0.22, 42.61], [0.69, 2.26, 41.47], [4.17, 4.3, 41.42], [4.17, 0.22, 40.28], [5.47, 2.47, 39.76], [1.95, 4.08, 39.76], [1.6, 0.24, 39.76], [2.87, 6.14, 36.35], [6.38, 4.53, 36.35], [3.25, 2.24, 36.35], [0.69, 2.26, 35.83], [4.17, 4.3, 34.69], [0.69, 6.34, 34.64], [0.69, 2.26, 33.5], [1.99, 4.51, 32.98], [5.43, 6.12, 32.98], [5.08, 2.28, 32.98]], "relaxed_positions_A": [[6.9, 9.18, 7.3], [1.73, 0.01, 8.87], [6.95, 10.76, 8.87], [6.95, 7.59, 8.87], [1.73, 6.1, 8.87], [6.95, 4.58, 8.71], [6.95, 1.53, 8.71], [6.95, 9.18, 10.54], [6.95, 3.06, 10.44], [1.74, 0.01, 12.24], [0.0, 10.73, 12.25], [0.0, 7.63, 12.25], [1.74, 6.11, 12.24], [0.0, 4.58, 12.2], [0.0, 1.54, 12.2], [0.0, 9.18, 13.95], [0.0, 3.06, 13.95], [1.74, 0.0, 15.69], [0.0, 10.71, 15.69], [0.0, 7.65, 15.69], [1.74, 6.12, 15.69], [0.0, 4.59, 15.69], [0.0, 1.53, 15.69], [0.0, 9.18, 17.43], [0.0, 3.06, 17.43], [1.74, 0.0, 19.17], [0.0, 10.71, 19.17], [0.0, 7.65, 19.17], [1.74, 6.12, 19.17], [0.0, 4.59, 19.17], [0.0, 1.53, 19.17], [0.0, 9.18, 20.9], [0.0, 3.06, 20.9], [1.74, 0.0, 22.64], [0.0, 10.71, 22.64], [0.0, 7.65, 22.64], [1.74, 6.12, 22.64], [0.0, 4.59, 22.64], [0.0, 1.53, 22.64], [0.0, 9.18, 24.38], [0.0, 3.06, 24.38], [1.76, 12.24, 26.12], [0.02, 10.71, 26.13], [6.92, 7.67, 26.14], [1.71, 6.14, 26.12], [6.93, 4.6, 26.09], [0.02, 1.53, 26.11], [6.9, 9.21, 27.91], [6.92, 3.08, 27.84], [1.77, 0.05, 29.44], [0.03, 10.77, 29.6], [6.86, 7.64, 29.56], [1.65, 6.15, 29.38], [6.88, 4.63, 29.52], [0.03, 1.56, 29.55], [0.33, 3.11, 31.34], [3.42, 9.18, 7.3], [5.21, 0.01, 8.87], [3.47, 10.76, 8.87], [3.47, 7.59, 8.87], [5.21, 6.1, 8.87], [3.47, 4.58, 8.71], [3.47, 1.53, 8.71], [3.48, 9.18, 10.54], [3.47, 3.06, 10.44], [5.22, 0.01, 12.24], [3.48, 10.73, 12.25], [3.48, 7.63, 12.25], [5.22, 6.11, 12.24], [3.48, 4.58, 12.2], [3.48, 1.54, 12.2], [3.48, 9.18, 13.95], [3.48, 3.06, 13.95], [5.21, 0.0, 15.69], [3.48, 10.71, 15.69], [3.48, 7.65, 15.69], [5.21, 6.12, 15.69], [3.48, 4.59, 15.69], [3.48, 1.53, 15.69], [3.48, 9.18, 17.43], [3.48, 3.06, 17.43], [5.21, 0.0, 19.17], [3.48, 10.71, 19.17], [3.48, 7.65, 19.17], [5.21, 6.12, 19.17], [3.48, 4.59, 19.17], [3.48, 1.53, 19.17], [3.48, 9.18, 20.9], [3.48, 3.06, 20.9], [5.21, 0.0, 22.64], [3.48, 10.71, 22.64], [3.48, 7.65, 22.64], [5.21, 6.12, 22.64], [3.48, 4.59, 22.64], [3.48, 1.53, 22.64], [3.48, 9.18, 24.38], [3.48, 3.06, 24.38], [5.24, 12.24, 26.09], [3.5, 10.7, 26.13], [3.46, 7.67, 26.14], [5.19, 6.13, 26.09], [3.45, 4.61, 26.08], [3.5, 1.52, 26.09], [3.5, 9.2, 27.92], [3.48, 3.08, 27.81], [5.25, 0.06, 29.51], [3.51, 10.77, 29.59], [3.39, 7.67, 29.64], [5.12, 6.12, 29.53], [3.36, 4.66, 29.45], [3.51, 1.54, 29.51], [3.15, 3.09, 31.18], [6.39, 0.01, 56.67], [2.95, 10.64, 56.67], [6.78, 8.35, 56.67], [4.22, 8.37, 56.15], [0.74, 10.42, 55.01], [4.22, 0.21, 54.96], [4.22, 8.37, 53.82], [5.52, 10.62, 53.3], [2.01, 12.23, 53.3], [1.65, 8.4, 53.3], [6.39, 8.17, 49.89], [2.95, 6.56, 49.89], [3.31, 10.39, 49.89], [0.74, 10.42, 49.37], [0.74, 6.33, 48.23], [4.22, 8.37, 48.18], [0.74, 10.42, 47.04], [5.52, 6.54, 46.52], [2.01, 8.15, 46.52], [5.13, 10.44, 46.52], [2.92, 10.21, 43.11], [6.43, 8.6, 43.11], [6.78, 0.19, 43.11], [0.74, 6.33, 42.59], [4.22, 8.37, 41.44], [0.74, 10.42, 41.4], [0.74, 6.33, 40.26], [2.04, 8.58, 39.73], [5.48, 10.19, 39.73], [5.13, 6.36, 39.73], [6.41, 0.04, 36.34], [2.95, 10.6, 36.42], [6.71, 8.36, 36.42], [4.17, 8.38, 35.82], [0.72, 10.36, 34.75], [4.21, 0.13, 34.65], [4.16, 8.4, 33.44], [5.52, 10.58, 32.98], [2.1, 11.92, 32.96], [1.6, 8.42, 32.96], [2.92, 6.13, 56.67], [6.43, 4.52, 56.67], [3.31, 2.23, 56.67], [0.74, 2.25, 56.15], [4.22, 4.29, 55.01], [0.74, 6.33, 54.96], [0.74, 2.25, 53.82], [2.04, 4.5, 53.3], [5.48, 6.11, 53.3], [5.13, 2.27, 53.3], [2.92, 2.05, 49.89], [6.43, 0.44, 49.89], [6.78, 4.27, 49.89], [4.22, 4.29, 49.37], [4.22, 0.21, 48.23], [0.74, 2.25, 48.18], [4.22, 4.29, 47.04], [2.04, 0.42, 46.52], [5.48, 2.03, 46.52], [1.65, 4.31, 46.52], [6.39, 4.09, 43.11], [2.95, 2.48, 43.11], [3.31, 6.31, 43.11], [4.22, 0.21, 42.59], [0.74, 2.25, 41.44], [4.22, 4.29, 41.4], [4.22, 0.21, 40.26], [5.52, 2.46, 39.73], [2.01, 4.07, 39.73], [1.65, 0.23, 39.73], [2.9, 6.17, 36.38], [6.44, 4.47, 36.27], [3.26, 2.22, 36.27], [0.71, 2.24, 35.67], [4.17, 4.35, 34.69], [0.69, 6.45, 34.69], [0.96, 1.95, 33.28], [1.94, 4.66, 32.96], [5.43, 6.18, 32.98], [5.02, 2.37, 32.96]], "largest_force_eV_per_A": 0.074}, "notes_on_the_results": {"warnings": ["Alone, the slab of PtS has states deep in its gap, as a face that isn't fully reconstructed does. Its bare levels, the dipole and the work may therefore be far from a real surface's, and so may the line-up where the crystals hardly bond.", "The joined cell has next to no gap in r²SCAN, so the offsets depend on how the states there are filled.", "The comparison with measurements had no search of the whole zone, and took every spin–orbit shift from r²SCAN, so it doesn't test how the edges of CrGeTe₃ are found here."]}, "run_times": ["structure search with the learned potential PET-MAD and D3 (192 atoms): 461 s on 16 vCPUs (AMD EPYC).", "r²SCAN+rVV10 potentials and edges of a bulk crystal in our DFT code, 2 runs (4 to 10 atoms): 8 to 16 s each on 16 vCPUs (AMD EPYC, Intel Xeon).", "HSE06 band edges of a bulk crystal in our DFT code, 2 runs (4 to 10 atoms): 8 to 57 s each on 16 vCPUs (Intel Xeon).", "r²SCAN+rVV10 relaxation of a slab in our DFT code, 5 runs (80 to 192 atoms): 166 to 3,239 s each on 16 vCPUs (AMD EPYC).", "r²SCAN+rVV10 single point of a slab in our DFT code, 2 runs (192 atoms): 471 to 738 s each on 60 vCPUs (AMD EPYC, Intel Xeon).", "r²SCAN+rVV10 single point of a slab in our DFT code, 3 runs (80 to 112 atoms): 63 to 177 s each on 16 vCPUs (AMD EPYC).", "HSE06 band edges of PtS, at listed points and over the zone, in our DFT code (4 atoms): 7 s on 16 vCPUs (AMD EPYC).", "HSE06 band edges of CrGeTe₃, at listed points and over the zone, in our DFT code (10 atoms): 70 s on 16 vCPUs (AMD EPYC).", "HSE06 band edges of CrGeTe₃ over the zone, without and with spin–orbit coupling, each started from r²SCAN, in our DFT code (10 atoms): 4,321 s on 16 vCPUs (Intel Xeon)."]}